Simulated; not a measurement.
{"formula": "SrTcF6", "space_group": "R-3", "property": "effective masses", "method": {"name": "r²SCAN without spin–orbit coupling or phonons, as the bare bands' conductivity masses, averaged over each edge's carriers at 300 K", "program": "The DFT code and BoltzTraP2 26.3.1"}, "notes": ["A carrier's mass is the harmonic mean over directions.", "The distance to the next band is the least at one k-point, among the states within 0.1 eV of the edge.", "A density-of-states mass is that of one band with both spins which would hold as many carriers.", "The moments are held in their order, which a real crystal may have lost at 300 K. Another order, even of nearly the same energy, can halve or double a heavy mass.", "Coordinates of k are in the reciprocal axes of the conventional cell.", "The remaining notes are on the crystal's structure and ground state.", "r²SCAN can choose the wrong magnetic order, or give one to a crystal that really has none."], "caution": "Some of these results are doubtful; see the notes after them.", "values": {"electron_mass_mₑ": 7.8, "electron_masses_by_direction_mₑ": {"in the ab plane": 7.9, "along c": 7.7}, "electron_density_of_states_mass_mₑ": 8.2, "effective_density_of_conduction_states_at_300_K_per_cm3": 5.9e+20, "conduction_bottom_at": "zone-boundary point k = (0.5, 0.5, 0)", "distance_to_the_next_conduction_band_of_its_spin_eV": 0.0, "distance_to_the_conduction_bottom_of_the_other_spin_eV": 1.48, "hole_mass_mₑ": 16, "hole_masses_by_direction_mₑ": {"in the ab plane": 14, "along c": 20}, "hole_density_of_states_mass_mₑ": 22, "effective_density_of_valence_states_at_300_K_per_cm3": 2.6e+21, "valence_top_at": "zone-boundary point k = (0.5, 0.5, 0)", "distance_to_the_next_valence_band_of_its_spin_eV": 0.0, "distance_to_the_valence_top_of_the_other_spin_eV": 2.46}, "structure": {"cell": {"a": 7.131, "c": 7.048}, "sites": [["Sr", "3a", 0, 0, 0], ["Tc", "3b", 0, 0, 0.5], ["F", "18f", 0.0689, 0.2375, 0.6729]], "relaxed_in": "r²SCAN", "starting_structure": "a guess, made by putting other elements into another crystal's structure, and relaxing or resizing it with learned potentials"}, "ground_state": {"method": "r²SCAN", "program": "dft", "energy_above_hull_meV_per_atom": 0, "magnetic_order": "ferromagnetic", "kind_of_order_is_decided_in_this_method": false}, "notes_on_the_results": {"notes": ["The remaining notes are on the crystal's structure and ground state.", "The magnetic order is undecided, since the lowest states are too close to rank with confidence.", "The gap depends on the order: in r²SCAN and on the same k-points, another state, with opposed spins and no net moment, has a gap that is 0.18 eV wider.", "Without a U, the gap in r²SCAN of a compound with moments on an open d shell can be several times too narrow."], "on_the_method": {"known_error": "We have no test on magnets or on bands as narrow as its electrons' and holes', whose masses depend strongly on the functional, and whose real carriers often hop as small polarons."}}, "run_times": {"this_property": ["r²SCAN single point with band energies, 4 runs (8 atoms, 432 k-points, spin-polarised): from 9 s (bands at 96 k-points) to 19 s (bands at 320 k-points) on 16 vCPUs (Intel Xeon), summing to 55 s.", "r²SCAN single point with band energies (8 atoms, 432 k-points, bands at 1 k-point, spin-polarised): 31 s on 4 vCPUs (Intel Xeon).", "BoltzTraP2, band interpolation and Boltzmann transport (8 atoms, 6 bands, 357 irreducible k-points): 6 s on 4 vCPUs (AMD EPYC).", "Together these used 17 vCPU-minutes."]}}